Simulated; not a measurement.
{"series": "Guests in tetragonal W₂N, on the N site", "what_changes": "the guest", "about": "These values are gathered from the members' own records, and the series may have further members that aren't given here. A pair of members is compared in the methods that have both. The methods disagree on it if two put it in opposite orders, each by more than any stated margin, and it's otherwise too close to tell if one is within that margin. Signs are counted likewise. A percentage is null where the mean size is within the margin. Agreement between methods doesn't show that they're right.", "quantities": [{"quantity": "the solution energy from the guest's element, with the replaced atom going to its own pure element, in eV", "methods_and_checks": ["Calculated in the DFT code at 0 K, at r²SCAN's structures, which began from a learned potential's search. The other methods are single points. These solution energies haven't been checked against measurements."], "members": [{"member": "Be", "note": "Its own record lists a doubt.", "r²SCAN": 2.28, "PBEsol": 2.35, "RPBE": 1.48, "optB86b-vdW": 2.3}, {"member": "Al", "note": "Its own record lists a doubt.", "r²SCAN": 6.32, "PBEsol": 6.37, "RPBE": 5.27, "optB86b-vdW": 6.19}, {"member": "Si", "note": "Its own record lists a doubt.", "r²SCAN": 4.78, "PBEsol": 4.7, "RPBE": 3.78, "optB86b-vdW": 4.72}, {"member": "Mn", "note": "Its own record lists a doubt.", "r²SCAN": 5.2, "PBEsol": 4.87, "RPBE": 3.97, "optB86b-vdW": 4.73}, {"member": "Fe", "note": "Its own record lists a doubt.", "r²SCAN": 5.09, "PBEsol": 4.52, "RPBE": 3.73, "optB86b-vdW": 4.43}, {"member": "Co", "note": "Its own record lists a doubt.", "r²SCAN": 4.3, "PBEsol": 4.08, "RPBE": 3.25, "optB86b-vdW": 4.0}, {"member": "Ni", "note": "Its own record lists a doubt.", "r²SCAN": 4.01, "PBEsol": 3.99, "RPBE": 3.16, "optB86b-vdW": 3.92}, {"member": "Cu", "note": "Its own record lists a doubt.", "r²SCAN": 4.96, "PBEsol": 4.81, "RPBE": 4.06, "optB86b-vdW": 4.8}, {"member": "Zn", "note": "Its own record lists a doubt.", "r²SCAN": 5.73, "PBEsol": 5.56, "RPBE": 4.86, "optB86b-vdW": 5.55}, {"member": "Ga", "note": "Its own record lists a doubt.", "r²SCAN": 5.92, "PBEsol": 5.87, "RPBE": 5.05, "optB86b-vdW": 5.83}, {"member": "Ge", "note": "Its own record lists a doubt.", "r²SCAN": 5.97, "PBEsol": 5.84, "RPBE": 5.04, "optB86b-vdW": 5.82}, {"member": "Ru", "note": "Its own record lists a doubt.", "r²SCAN": 6.53, "PBEsol": 6.74, "RPBE": 5.45, "optB86b-vdW": 6.5}, {"member": "Rh", "note": "Its own record lists a doubt.", "r²SCAN": 6.04, "PBEsol": 6.18, "RPBE": 5.01, "optB86b-vdW": 5.99}, {"member": "Pd", "note": "Its own record lists a doubt.", "r²SCAN": 6.52, "PBEsol": 6.47, "RPBE": 5.47, "optB86b-vdW": 6.35}, {"member": "Ag", "note": "Its own record lists a doubt.", "r²SCAN": 8.56, "PBEsol": 8.31, "RPBE": 7.44, "optB86b-vdW": 8.23}, {"member": "Cd", "note": "Its own record lists a doubt.", "r²SCAN": 9.62, "PBEsol": 9.39, "RPBE": 8.56, "optB86b-vdW": 9.28}, {"member": "In", "note": "Its own record lists a doubt.", "r²SCAN": 9.96, "PBEsol": 9.84, "RPBE": 8.97, "optB86b-vdW": 9.73}, {"member": "Sn", "note": "Its own record lists a doubt.", "r²SCAN": 9.94, "PBEsol": 9.82, "RPBE": 8.81, "optB86b-vdW": 9.69}, {"member": "Os", "note": "Its own record lists a doubt.", "r²SCAN": 7.17, "PBEsol": 7.39, "RPBE": 5.93, "optB86b-vdW": 7.08}, {"member": "Ir", "note": "Its own record lists a doubt.", "r²SCAN": 6.46, "PBEsol": 6.7, "RPBE": 5.36, "optB86b-vdW": 6.44}, {"member": "Pt", "note": "Its own record lists a doubt.", "r²SCAN": 6.45, "PBEsol": 6.57, "RPBE": 5.39, "optB86b-vdW": 6.38}, {"member": "Au", "note": "Its own record lists a doubt.", "r²SCAN": 8.08, "PBEsol": 7.97, "RPBE": 6.94, "optB86b-vdW": 7.85}, {"member": "Bi", "note": "Its own record lists a doubt.", "r²SCAN": 12.3, "PBEsol": 12.02, "RPBE": 11.04, "optB86b-vdW": 11.88}], "agreement": {"margin": 0.05, "PBEsol against r²SCAN": {"on_each_member's_sign": {"agree": 23, "disagree": 0}, "on_each_pair's_order": {"agree": 244, "disagree": 4, "too_close_to_tell": 5}, "mean_difference": -0.0796, "mean_absolute_difference_as_percent_of_the_mean_size": 2.6, "mean_absolute_difference_in_changes_between_members_as_percent_of_their_mean_size": 8.8}, "RPBE against r²SCAN": {"on_each_member's_sign": {"agree": 23, "disagree": 0}, "on_each_pair's_order": {"agree": 244, "disagree": 2, "too_close_to_tell": 7}, "mean_difference": -1.05, "mean_absolute_difference_as_percent_of_the_mean_size": 15.9, "mean_absolute_difference_in_changes_between_members_as_percent_of_their_mean_size": 6.5}, "optB86b-vdW against r²SCAN": {"on_each_member's_sign": {"agree": 23, "disagree": 0}, "on_each_pair's_order": {"agree": 243, "disagree": 4, "too_close_to_tell": 6}, "mean_difference": -0.196, "mean_absolute_difference_as_percent_of_the_mean_size": 3.0, "mean_absolute_difference_in_changes_between_members_as_percent_of_their_mean_size": 7.2}}}]}